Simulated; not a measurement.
{"material": "P6₃/mmc TaS₂(0001) on Pnma GdScO₃(001)", "family": "metals on semiconductors and insulators", "design": {"substrate": "GdScO3", "film": "TaS2", "fit": 1}, "method": "One abrupt interface between two stoichiometric slabs in vacuum, at 0 K, with the film strained to the substrate. Indices are on the axes of each space group's standard setting. Each crystal was relaxed beforehand in r²SCAN+rVV10 in VASP. The learned potential PET-MAD ranked its faces and endings, and with D3 chose the arrangement, and but for magnetic metals and some other magnets set the film's thinning and inner displacements and each slab's far face, which DFT holds as they are. r²SCAN+rVV10 in our DFT code (PAW, 480 eV, dipole correction) relaxed up to 6 Å on each side of the interface, and the same atoms of each slab alone, for up to three pairs of endings. The values are those of the pair with the highest work of separation less the cost of its two cuts, which is the potential's less what the bare slabs gain in DFT. Band edges are those of the unstrained bulk crystals in HSE06, plus any spin–orbit shift from r²SCAN in VASP, lined up by the atoms' potentials in each slab's middle, and followed to the interface along any field there.", "check_against_measurements": {"summary": "The barriers were compared with published measurements on 249 pairs, whatever face was measured and with a pair's two barriers related by its measured gap, and were 0.45 eV off for electrons and 0.53 for holes (root mean square), with the largest misses on wide gaps. Their differences between two substrates under one metal beat predicting none, though for electrons only narrowly without the gaps of over 5 eV, but those between two metals on one substrate didn't: they were 0.44 eV off against 0.38, though 70% of those measured at 0.2 eV or more had the right sign. The works were compared with those of 62 pairs, mostly from liquid drops on ceramics or glass and then raised by 28% (the median by which the solid metals' calculated surface energies exceed their liquids' measured surface tensions), and were 0.76 J/m² too high on average, most of all on nitrides, SiC and diamond, and their differences were worse than predicting none (1.04 against 0.54 J/m²). The dipole is unchecked. Where two metals' barriers were calculated to differ by 0.65 eV or more, the measured difference was typically a third of that, so a ranking of metals is the calculation's, and may not hold in real contacts. The 25 electron barriers that were calculated at 0.6 eV or less, with 1.5 eV or more for holes, were 0.5 eV too low on average. About a fifth of the library was added after this comparison: most of its magnets, ordered alloys and semimetals, every crystal of over 24 atoms, and those with Pr, Nd or a noble gas. Eleven electron barriers with those metals, seven of them Cr's, were then 0.77 eV off, or 0.43 without Cr on BN, which was 2.2 eV too low. Three more were stopped unfinished.", "properties": {"electron barrier": {"bar": "missed, with an error in a change of substrate of 0.63 eV, against a bar of 0.40 and 1.31 for predicting no change", "least_change_taken_as_resolved": "0.65 eV"}, "hole barrier": {"bar": "missed, with an error in a change of substrate of 0.80 eV, against a bar of 0.40 and 1.71 for predicting no change", "least_change_taken_as_resolved": "0.8 eV"}}, "failed": {"a barrier's change between two metals on one substrate": "an error of 0.44 eV, against a bar of 0.40 and 0.38 for predicting no change", "work of separation": "an error in a change of 1.04 J/m², against a bar of 0.45 and 0.54 for predicting no change"}}, "known_limit": "Against measurements of liquid metals on crystals with a gap, this method's works of separation did worse than predicting no change. They are those of ideal, clean faces, and can be many times the measured ones, above all on diamond, SiC and nitrides. Where our DFT code holds a lanthanide's 4f shell in the core, it uses pslibrary's PAW files with an added f projector. That projector was set by agreement with VASP, so a repeat in VASP isn't wholly independent.", "warnings": ["The 4f electrons of Gd are held in the core, as for a trivalent atom, by pslibrary's PAW files with an added f projector that was set by agreement with VASP.", "Nothing tests how far the two crystals would react in time, or whether this interface could be grown. Other faces, endings or oxygen contents can give very different values."], "substrate": {"formula": "GdScO3", "space_group": "Pnma", "lattice_lengths_A": [5.74, 7.91, 5.451], "face": "(001)", "cells_in_the_ending": 1, "outer_planes_before_relaxing": "O₂, O at 0.4 Å, Gd₂Sc₂ at 1.0 Å, O at 1.7 Å", "on_the_relaxed_bare_face": "each element's outermost atom lies at a depth of 0.0 Å for O, 0.4 Å for Gd and 0.8 Å for Sc", "hse06_gap_eV": 6.28, "r2scan_rvv10_gap_without_spin_orbit_coupling_eV": 5.03, "spin_orbit_coupling_included": true, "bare_ionisation_energy_eV": 6.58, "bare_electron_affinity_eV": 0.3}, "film": {"formula": "TaS2", "space_group": "P6_3/mmc", "lattice_lengths_A": [3.322, 3.322, 12.152], "face": "(0001)", "cells_in_the_ending": 1, "outer_planes_before_relaxing": "S, Ta at 1.6 Å", "on_the_relaxed_bare_face": "each element's outermost atom lies at a depth of 0.0 Å for S and 1.6 Å for Ta", "note": "The lattice lengths are the unstrained crystal's, and the bare levels the strained film's.", "bare_work_function_eV": 6.04}, "fit": "10 cells of TaS₂(0001) on 2 of GdScO₃(001), with [1-100] along [100], in 90.8 Å² and 200 atoms; the film is strained by −0.2% and −4.8% in the plane and +2.0% along its normal", "values": {"electron_barrier_eV": 4.67, "hole_barrier_eV": 1.61, "work_of_separation_J_per_m2": 0.62, "shortest_distance_across_A": 1.59, "interface_dipole_eV": 1.07}, "standard_errors": {}, "definitions": {"electron_barrier_eV": "The substrate's conduction edge less the Fermi level.", "hole_barrier_eV": "The Fermi level less the substrate's valence edge.", "work_of_separation_J_per_m2": "The energy to part the interface into two relaxed slabs, with the film still strained.", "shortest_distance_across_A": "The shortest distance between an atom of the substrate and one of the film.", "interface_dipole_eV": "How far joining raises the film's levels against the substrate's, from where a common vacuum level puts them."}, "search": ["the learned potential PET-MAD, with D3's dispersion, relaxed 32 placings, and has a work of separation of 0.90 J/m² for this one", "GdScO₃ ends, before relaxing and in one cell of its face, in O₂, O at 0.4 Å, Gd₂Sc₂ at 1.0 Å, O at 1.7 Å", "TaS₂ ends, before relaxing and in one cell of its face, in S, Ta at 1.6 Å", "the potential has no spin, and was given Y in place of Gd"], "other_endings": [], "bonding": "shortest distance across 1.59 Å (S–O, the film's atom first); contacts within 1.17 times their covalent radii and 0.7 Å of both atoms' shortest: S–O 1.1 per nm² at 1.59 Å, S–Gd 8.8 per nm² at 2.89–3.44 Å", "structure": {"cell_A": [[5.74, 0.0, 0.0], [0.0, 15.819, 0.0], [0.0, 0.0, 43.2]], "symbols": "O O O Gd Sc Sc Gd O O O O O O Gd Sc Sc Gd O O O O O O Gd Sc Sc Gd O O O O O O Gd Sc Sc Gd O O O O O O Gd Sc Sc Gd O O O O O O Gd Sc Sc Gd O O O O O O Gd Sc Sc Gd O O O O O O Gd Sc Sc Gd O O O O O O Gd Sc Sc Gd O O O O O O Gd Sc Sc Gd O O O O O O Gd Sc Sc Gd O O O O O O Gd Sc Sc Gd O O O O O O Gd Sc Sc Gd O O O O O O Gd Sc Sc Gd O O O S Ta S S Ta S S Ta S S Ta S S Ta S S Ta S S Ta S S Ta S S Ta S S Ta S S Ta S S Ta S S Ta S S Ta S S Ta S S Ta S S Ta S S Ta S S Ta S S Ta S", "substrate_atoms": 140, "positions_from_the_learned_potential_A": [[2.09, 3.77, 7.03], [2.09, 0.19, 7.04], [0.33, 5.93, 7.29], [3.09, 1.98, 7.77], [0.23, 15.78, 7.82], [0.22, 4.0, 7.81], [2.61, 5.93, 7.81], [5.37, 1.98, 8.09], [4.08, 4.5, 8.88], [4.08, 7.36, 8.88], [1.09, 4.39, 9.57], [1.09, 7.46, 9.57], [2.53, 1.98, 9.84], [5.37, 5.93, 10.35], [2.91, 15.8, 10.51], [2.91, 3.97, 10.51], [0.37, 1.98, 10.62], [3.21, 5.93, 11.21], [4.62, 3.38, 11.55], [4.62, 0.58, 11.55], [1.76, 3.44, 12.17], [1.76, 0.51, 12.17], [0.3, 5.93, 12.53], [3.23, 1.98, 13.11], [0.0, 0.0, 13.21], [0.0, 3.95, 13.21], [2.51, 5.93, 13.31], [5.44, 1.98, 13.89], [3.98, 4.47, 14.25], [3.98, 7.4, 14.25], [1.11, 4.47, 14.89], [1.11, 7.4, 14.89], [2.57, 1.98, 15.25], [5.38, 5.93, 15.83], [2.87, 0.0, 15.93], [2.87, 3.95, 15.93], [0.36, 1.98, 16.03], [3.17, 5.93, 16.61], [4.63, 3.44, 16.97], [4.63, 0.51, 16.97], [1.76, 3.44, 17.62], [1.76, 0.51, 17.62], [0.3, 5.93, 17.98], [3.23, 1.98, 18.56], [0.0, 0.0, 18.66], [0.0, 3.95, 18.66], [2.51, 5.93, 18.76], [5.44, 1.98, 19.34], [3.98, 4.47, 19.7], [3.98, 7.4, 19.7], [1.2, 4.56, 20.25], [1.18, 7.38, 20.32], [2.56, 1.97, 20.67], [5.39, 5.9, 21.26], [2.86, 15.82, 21.39], [2.87, 3.92, 21.38], [0.37, 1.96, 21.54], [3.17, 5.93, 22.04], [4.82, 3.72, 22.08], [4.82, 0.21, 22.09], [1.67, 3.39, 23.02], [1.68, 0.57, 23.04], [0.33, 5.92, 23.6], [2.92, 1.95, 24.4], [5.49, 15.82, 23.95], [5.47, 3.91, 23.94], [2.52, 5.89, 24.08], [5.18, 1.97, 24.17], [3.61, 4.16, 24.58], [4.1, 7.37, 25.42], [2.09, 11.67, 7.03], [2.09, 8.1, 7.04], [0.33, 13.84, 7.29], [3.09, 9.89, 7.77], [0.23, 7.87, 7.82], [0.22, 11.91, 7.81], [2.61, 13.84, 7.81], [5.37, 9.89, 8.09], [4.08, 12.41, 8.88], [4.08, 15.27, 8.88], [1.09, 12.3, 9.57], [1.09, 15.37, 9.57], [2.53, 9.89, 9.84], [5.37, 13.84, 10.35], [2.91, 7.89, 10.51], [2.91, 11.88, 10.51], [0.37, 9.89, 10.62], [3.21, 13.84, 11.21], [4.62, 11.29, 11.55], [4.62, 8.49, 11.55], [1.76, 11.35, 12.17], [1.76, 8.42, 12.17], [0.3, 13.84, 12.53], [3.23, 9.89, 13.11], [0.0, 7.91, 13.21], [0.0, 11.86, 13.21], [2.51, 13.84, 13.31], [5.44, 9.89, 13.89], [3.98, 12.38, 14.25], [3.98, 15.31, 14.25], [1.11, 12.38, 14.89], [1.11, 15.31, 14.89], [2.57, 9.89, 15.25], [5.38, 13.84, 15.83], [2.87, 7.91, 15.93], [2.87, 11.86, 15.93], [0.36, 9.89, 16.03], [3.17, 13.84, 16.61], [4.63, 11.35, 16.97], [4.63, 8.42, 16.97], [1.76, 11.35, 17.62], [1.76, 8.42, 17.62], [0.3, 13.84, 17.98], [3.23, 9.89, 18.56], [0.0, 7.91, 18.66], [0.0, 11.86, 18.66], [2.51, 13.84, 18.76], [5.44, 9.89, 19.34], [3.98, 12.38, 19.7], [3.98, 15.31, 19.7], [1.18, 12.4, 20.28], [1.19, 15.23, 20.26], [2.58, 9.85, 20.72], [5.37, 13.85, 21.24], [2.91, 7.91, 21.39], [2.86, 11.87, 21.41], [0.35, 9.91, 21.47], [3.13, 13.83, 22.07], [4.83, 11.62, 22.06], [4.89, 8.08, 22.19], [1.64, 11.16, 23.02], [1.94, 8.25, 23.38], [0.33, 13.82, 23.57], [2.9, 10.08, 24.48], [5.71, 7.95, 23.98], [5.5, 11.85, 23.92], [2.52, 13.92, 24.18], [5.1, 9.83, 24.17], [3.65, 12.13, 24.55], [3.66, 15.62, 24.65], [0.35, 7.44, 36.17], [2.25, 7.44, 34.58], [0.35, 7.44, 33.01], [1.36, 9.05, 30.01], [2.29, 7.43, 28.48], [1.35, 8.95, 26.78], [0.35, 10.6, 36.17], [2.25, 10.6, 34.58], [0.35, 10.6, 33.01], [1.36, 12.19, 29.94], [2.3, 10.6, 28.4], [1.32, 12.16, 26.72], [3.22, 9.02, 36.17], [5.12, 9.02, 34.58], [3.22, 9.02, 33.01], [4.2, 10.62, 29.99], [5.23, 9.04, 28.45], [4.21, 10.57, 26.9], [0.35, 13.77, 36.17], [2.25, 13.77, 34.58], [0.35, 13.77, 33.01], [1.38, 15.28, 29.99], [2.33, 13.75, 28.35], [1.34, 15.39, 26.78], [3.22, 12.19, 36.17], [5.12, 12.19, 34.58], [3.22, 12.19, 33.01], [4.19, 13.73, 29.99], [5.19, 12.18, 28.41], [4.25, 13.79, 26.86], [0.35, 1.11, 36.17], [2.25, 1.11, 34.58], [0.35, 1.11, 33.01], [1.44, 2.65, 30.1], [2.36, 1.08, 28.49], [1.41, 2.71, 26.92], [3.22, 15.35, 36.17], [5.12, 15.35, 34.58], [3.22, 15.35, 33.01], [4.24, 1.05, 30.1], [5.2, 15.33, 28.46], [4.26, 1.17, 27.0], [0.35, 4.28, 36.17], [2.25, 4.28, 34.58], [0.35, 4.28, 33.01], [1.41, 5.86, 30.09], [2.4, 4.26, 28.55], [1.41, 5.8, 26.89], [3.22, 2.69, 36.17], [5.12, 2.7, 34.58], [3.22, 2.69, 33.01], [4.28, 4.27, 30.16], [5.26, 2.67, 28.6], [4.32, 4.24, 27.06], [3.22, 5.86, 36.17], [5.12, 5.86, 34.58], [3.22, 5.86, 33.01], [4.23, 7.46, 29.99], [5.27, 5.82, 28.53], [4.21, 7.39, 27.02]], "relaxed_positions_A": [[2.09, 3.77, 7.03], [2.09, 0.19, 7.04], [0.33, 5.93, 7.29], [3.09, 1.98, 7.77], [0.23, 15.78, 7.82], [0.22, 4.0, 7.81], [2.61, 5.93, 7.81], [5.37, 1.98, 8.09], [4.08, 4.5, 8.88], [4.08, 7.36, 8.88], [1.09, 4.39, 9.57], [1.09, 7.46, 9.57], [2.53, 1.98, 9.84], [5.37, 5.93, 10.35], [2.91, 15.8, 10.51], [2.91, 3.97, 10.51], [0.37, 1.98, 10.62], [3.21, 5.93, 11.21], [4.62, 3.38, 11.55], [4.62, 0.58, 11.55], [1.76, 3.44, 12.17], [1.76, 0.51, 12.17], [0.3, 5.93, 12.53], [3.23, 1.98, 13.11], [0.0, 0.0, 13.21], [0.0, 3.95, 13.21], [2.51, 5.93, 13.31], [5.44, 1.98, 13.89], [3.98, 4.47, 14.25], [3.98, 7.4, 14.25], [1.11, 4.47, 14.89], [1.11, 7.4, 14.89], [2.57, 1.98, 15.25], [5.38, 5.93, 15.83], [2.87, 0.0, 15.93], [2.87, 3.95, 15.93], [0.36, 1.98, 16.03], [3.17, 5.93, 16.61], [4.63, 3.44, 16.97], [4.63, 0.51, 16.97], [1.76, 3.44, 17.62], [1.76, 0.51, 17.62], [0.3, 5.93, 17.98], [3.23, 1.98, 18.56], [0.0, 0.0, 18.66], [0.0, 3.95, 18.66], [2.51, 5.93, 18.76], [5.44, 1.98, 19.34], [3.98, 4.47, 19.7], [3.98, 7.4, 19.7], [1.18, 4.51, 20.29], [1.17, 7.42, 20.35], [2.57, 1.98, 20.74], [5.38, 5.91, 21.27], [2.86, 15.82, 21.39], [2.87, 3.92, 21.36], [0.36, 1.96, 21.53], [3.14, 5.93, 22.02], [4.8, 3.72, 22.15], [4.8, 0.22, 22.14], [1.73, 3.54, 23.13], [1.7, 0.56, 23.08], [0.27, 5.92, 23.68], [2.97, 1.94, 24.45], [5.52, 15.81, 23.96], [5.51, 3.91, 23.97], [2.5, 5.82, 24.06], [5.26, 1.97, 24.24], [3.69, 4.15, 24.79], [4.07, 7.42, 25.55], [2.09, 11.67, 7.03], [2.09, 8.1, 7.04], [0.33, 13.84, 7.29], [3.09, 9.89, 7.77], [0.23, 7.87, 7.82], [0.22, 11.91, 7.81], [2.61, 13.84, 7.81], [5.37, 9.89, 8.09], [4.08, 12.41, 8.88], [4.08, 15.27, 8.88], [1.09, 12.3, 9.57], [1.09, 15.37, 9.57], [2.53, 9.89, 9.84], [5.37, 13.84, 10.35], [2.91, 7.89, 10.51], [2.91, 11.88, 10.51], [0.37, 9.89, 10.62], [3.21, 13.84, 11.21], [4.62, 11.29, 11.55], [4.62, 8.49, 11.55], [1.76, 11.35, 12.17], [1.76, 8.42, 12.17], [0.3, 13.84, 12.53], [3.23, 9.89, 13.11], [0.0, 7.91, 13.21], [0.0, 11.86, 13.21], [2.51, 13.84, 13.31], [5.44, 9.89, 13.89], [3.98, 12.38, 14.25], [3.98, 15.31, 14.25], [1.11, 12.38, 14.89], [1.11, 15.31, 14.89], [2.57, 9.89, 15.25], [5.38, 13.84, 15.83], [2.87, 7.91, 15.93], [2.87, 11.86, 15.93], [0.36, 9.89, 16.03], [3.17, 13.84, 16.61], [4.63, 11.35, 16.97], [4.63, 8.42, 16.97], [1.76, 11.35, 17.62], [1.76, 8.42, 17.62], [0.3, 13.84, 17.98], [3.23, 9.89, 18.56], [0.0, 7.91, 18.66], [0.0, 11.86, 18.66], [2.51, 13.84, 18.76], [5.44, 9.89, 19.34], [3.98, 12.38, 19.7], [3.98, 15.31, 19.7], [1.17, 12.36, 20.31], [1.17, 15.27, 20.29], [2.6, 9.86, 20.78], [5.36, 13.84, 21.25], [2.91, 7.91, 21.4], [2.86, 11.86, 21.41], [0.35, 9.89, 21.46], [3.11, 13.83, 22.07], [4.8, 11.59, 22.13], [4.85, 8.1, 22.26], [1.66, 11.21, 23.08], [1.92, 8.23, 23.41], [0.32, 13.82, 23.61], [2.94, 10.06, 24.53], [5.71, 7.94, 24.01], [5.52, 11.85, 23.94], [2.55, 13.9, 24.19], [5.16, 9.84, 24.29], [3.69, 12.13, 24.68], [3.71, 15.62, 24.75], [0.34, 7.44, 36.3], [2.24, 7.44, 34.72], [0.34, 7.44, 33.14], [1.36, 9.06, 30.2], [2.25, 7.44, 28.63], [1.35, 8.99, 26.93], [0.34, 10.61, 36.3], [2.24, 10.61, 34.72], [0.34, 10.61, 33.14], [1.36, 12.21, 30.14], [2.26, 10.62, 28.57], [1.33, 12.19, 26.91], [3.21, 9.02, 36.3], [5.11, 9.03, 34.72], [3.21, 9.02, 33.14], [4.19, 10.62, 30.15], [5.26, 9.07, 28.6], [4.2, 10.59, 27.07], [0.34, 13.77, 36.3], [2.24, 13.77, 34.72], [0.34, 13.77, 33.14], [1.36, 15.33, 30.18], [2.3, 13.79, 28.54], [1.33, 15.4, 26.95], [3.21, 12.19, 36.3], [5.11, 12.19, 34.72], [3.21, 12.19, 33.14], [4.19, 13.76, 30.15], [5.21, 12.19, 28.59], [4.23, 13.8, 27.04], [0.34, 1.11, 36.3], [2.24, 1.12, 34.72], [0.34, 1.12, 33.14], [1.42, 2.68, 30.27], [2.31, 1.1, 28.64], [1.4, 2.73, 27.05], [3.21, 15.35, 36.3], [5.11, 15.35, 34.72], [3.21, 15.35, 33.14], [4.22, 1.1, 30.22], [5.21, 15.37, 28.63], [4.24, 1.19, 27.13], [0.34, 4.28, 36.3], [2.24, 4.28, 34.72], [0.34, 4.28, 33.14], [1.39, 5.89, 30.27], [2.33, 4.3, 28.7], [1.39, 5.83, 27.01], [3.21, 2.7, 36.3], [5.11, 2.7, 34.72], [3.21, 2.7, 33.14], [4.25, 4.3, 30.29], [5.27, 2.72, 28.72], [4.25, 4.28, 27.21], [3.21, 5.86, 36.3], [5.11, 5.86, 34.72], [3.21, 5.86, 33.14], [4.21, 7.47, 30.11], [5.28, 5.83, 28.67], [4.18, 7.43, 27.14]], "largest_force_eV_per_A": 0.061}, "run_times": ["structure search with the learned potential PET-MAD and D3 (200 atoms): 369 s on 16 vCPUs (AMD EPYC).", "r²SCAN+rVV10 potentials and edges of a bulk crystal in our DFT code (20 atoms): 10 s on 16 vCPUs (AMD EPYC).", "HSE06 band edges of a bulk crystal in our DFT code (20 atoms): 62 s on 60 vCPUs (AMD EPYC).", "r²SCAN+rVV10 relaxation of a slab in our DFT code, 3 runs (140 to 200 atoms): 916 to 11,811 s each on 16 vCPUs (AMD EPYC).", "r²SCAN+rVV10 single point of a slab in our DFT code, 2 runs (140 to 200 atoms): 378 to 3,462 s each on 16 vCPUs (AMD EPYC).", "r²SCAN+rVV10 relaxation of a slab in our DFT code (60 atoms): 42 s on 16 vCPUs (Intel Xeon).", "r²SCAN+rVV10 single point of a slab in our DFT code (60 atoms): 17 s on 16 vCPUs (AMD EPYC)."]}